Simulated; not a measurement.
{"formula": "FePd3Au2", "space_group": "Cmmm", "property": "magnetocrystalline anisotropy and orbital moments", "method": {"name": "r²SCAN with spin–orbit coupling, in the projected form, by second variation, summed by tetrahedra", "program": "dft", "known_error": "On 20 ferromagnetic metals in our tests, given their measured structures and orders, it had the measured easy direction for 16 and the anisotropy constant within a factor of two for 10, but another order can reverse its sign. r²SCAN has no unique form for spins that can tilt. On 60 random magnets with small cells, in the DFT code but with smearing, older PAW data and coarser k-meshes, the spin–orbit part in its multicollinear form, which we trust less, differed from the projected form's by a median of 21%, and had the other sign for 6. In the projected form, second variation came within 10% of self-consistent runs for 56 of the 58 of those that had both."}, "notes": ["The anisotropy field is 2K/M, the magnetic hardness is √(K/μ₀M²), and the bound on the energy product is for a coercivity as large as that field.", "With so heavy an element, second variation can be a third off a self-consistent result.", "The anisotropy is for 0 K, and includes the dipolar energy. We haven't tested the orbital moments against measurements.", "An element's sites are numbered as they come in the structure.", "The remaining notes are on the crystal's structure and ground state.", "r²SCAN can give a metal moments that are too large, or that the real one lacks, and can choose the wrong order."], "structure": {"cell": {"a": 4.104, "b": 12.333, "c": 7.342}, "sites": [["Fe", "4i", 0, 0.16, 0], ["Pd", "4k", 0, 0, 0.2423], ["Pd", "8n", 0, 0.3272, 0.2245], ["Au", "2b", 0.5, 0, 0], ["Au", "2c", 0.5, 0, 0.5], ["Au", "4j", 0, 0.1682, 0.5]], "relaxed_in": "r²SCAN", "starting_structure": "a guess, made by putting other elements into another crystal's structure, and relaxing or resizing it with learned potentials"}, "values": {"anisotropy_constant_MJ_per_m3": 0.39, "anisotropy_energy_meV_per_magnetic_atom": 0.22, "easy_axis": "a", "hard_axis": "c", "direction_is_clear_of_the_k_point_error": true, "anisotropy_field_T": 1.8, "magnetic_hardness_parameter": 1.31, "bound_on_the_energy_product_kJ_per_m3": 57, "spin_magnetisation_T": 0.53, "orbital_moments_μB": {"spins along a": {"Fe": 0.059, "Pd1": 0.02, "Pd2": 0.027, "Au1": 0.033, "Au2": 0.007}, "spins along b": {"Fe": 0.055, "Pd1": 0.022, "Pd2": 0.028, "Au1": 0.031, "Au2": 0.005}}}, "ground_state": {"method": "r²SCAN", "program": "dft", "energy_above_hull_meV_per_atom": 0, "magnetic_order": "ferromagnetic"}, "notes_on_the_results": {"notes": ["Spin–orbit coupling is added to the collinear state by second variation. In r²SCAN the spin moments within atomic spheres are Fe 3.54, Pd1 0.22, Pd2 0.27, Au1 0.09 μB.", "The easiest direction is a. Spins along b cost 0.225 meV per magnetic atom more, and along c, the hardest, 0.696. The barrier between the first two is K = 0.388 MJ/m³, to within about 0.059 from the k-points and how they are summed.", "In meV per magnetic atom, the energy along b less that along a is made of +0.247 from spin–orbit coupling in second variation with smearing, −0.027 from removing the smearing and +0.005 from the dipolar fields between the atoms (without a sample's shape). Half the change in each element's spin–orbit energy is Fe +0.056, Pd +0.065, Au +0.092. That splits what two elements cause together equally between them, and would add up to the first part if second order were exact.", "Orbital moments are means over a site's atoms, projected on orthogonalised (Löwdin) atomic orbitals, in second variation, and positive where parallel to the atom's spin.", "The dipolar part is summed over the spin density of the run without spin–orbit coupling. It leaves out each atom's field on itself, taking an atom to be all the points that lie nearest to it.", "In its projected form, r²SCAN sees the spin density only along the direction that is being tested, so a tilt of the spins away from that direction has no exchange field.", "The finest k-mesh has 2,160 points. The directions' energies are summed on it by tetrahedra, which have no smearing but converge more slowly with the k-mesh. The density, the spin and orbital moments and the elements' shares have a Gaussian smearing of 0.1 eV. The PAW data and the cutoff, of 561 eV, are the defaults of the DFT code."]}, "run_times": {"this_property": ["r²SCAN single point (12 atoms, 270 k-points, spin-polarised): 23 s on 8 vCPUs (Intel Xeon).", "NumPy and SciPy, dipolar sum over the spin density: 4 s on 8 vCPUs (Intel Xeon).", "r²SCAN single point with force-theorem magnetic anisotropy, continued from the converged state (12 atoms, 270 k-points, 2,160-point k-mesh for the non-self-consistent bands, spin-polarised): 3.7 min on 8 vCPUs (Intel Xeon).", "Together these used 33 vCPU-minutes."]}}